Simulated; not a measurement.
{"formula": "LaMgSiH", "space_group": "P4/nmm", "property": "Bader charges", "method": {"name": "r²SCAN, with Bader's analysis of the density", "program": "our DFT code", "known_error": "In our tests on over 100 crystals, our DFT code's and VASP's mean charges of an element differed by 0.01 e in the median, and by about 0.3 e at most, in perchlorates, where our DFT code's match a calculation with all the electrons."}, "notes": ["A Bader charge is not an oxidation state: in a salt it's usually smaller, and in an alloy it also counts how the atoms share the space.", "Our own script averages the atoms' charges, and gives any maximum of the density on a bond between two like atoms of a non-metal or metalloid to those atoms.", "Electrons between the atoms, as in an electride, count as an atom's unless the density has a maximum there."], "caution": "The crystal's structure or ground state is in some doubt; see the notes after the results.", "structure": {"origin_choice": 2, "cell": {"a": 4.31, "c": 8.072}, "sites": [["La", "2c", 0.25, 0.25, 0.3561], ["Mg", "2a", 0.75, 0.25, 0], ["Si", "2c", 0.25, 0.25, 0.791], ["H", "2b", 0.75, 0.25, 0.5]], "relaxed_in": "r²SCAN", "starting_structure": "a guess, made by putting other elements into another crystal's structure, and relaxing or resizing it with learned potentials"}, "values": {"mean_charges_e": {"La": 1.61, "Mg": 1.51, "Si": -2.45, "H": -0.66}, "mean_basin_volumes_Å3": {"La": 22.1, "Mg": 6.7, "Si": 37.9, "H": 8.2}}, "ground_state": {"method": "r²SCAN", "program": "our DFT code", "energy_above_hull_meV_per_atom": 0, "magnetic_order": "none"}, "notes_on_the_results": {"notes": ["The remaining notes are on the crystal's structure and ground state.", "The ground state's bands, in r²SCAN, touch or overlap only slightly, and that functional can close a real gap."]}, "run_times": {"this_property": ["Our DFT code, r²SCAN single point with Bader charges (8 atoms, 576 k-points): 27 s on 4 vCPUs (Intel Xeon)."]}}